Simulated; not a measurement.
{"property": "how strain changes a point defect's energies", "host": "bixbyite In2O3", "formula": "In2O3", "defect": "Pt on a site of In", "symbol": "Pt_In", "method": "Plane-wave PAW DFT, in a supercell of 160 sites with one k-point away from Γ, Gaussian smearing of 0.01 eV and no symmetry, at 0 K and without vibrations, dispersion or spin–orbit coupling. Each charge starts from its own lowest site, structure and spin, which a search of many sites, rebonded shapes and random moves had found in r²SCAN and HSE06, without strain. HSE06 relaxed the atoms to 0.005 eV/Å without strain, and to 0.01 at each strain of the series. DD-r²SCAN and r²SCAN each moved the atoms again, without strain. Each method has its own lattice and elastic constants, and its cutoff's middle is 510 eV in HSE06, 570 eV in DD-r²SCAN and 570 eV in r²SCAN. DD-r²SCAN is a dielectric-dependent global hybrid on r²SCAN, whose 23.2% of exact exchange is the inverse of r²SCAN's optical permittivity. Each relaxed cell was searched for lower electronic states. A strained one starts from the unstrained structure and magnetic order, so another form may come lower under strain. Dipoles come from the stress less the perfect supercell's, averaged over the defect's own symmetry. Charged formation energies have Kumagai and Oba's correction, with r²SCAN's static permittivity and its slope in the strain. Their dipoles take the band edge's own slope, in place of the program's estimated offset.", "known_error": "Against measurements, and as a share of their mean size, HSE06 missed the volumes of 12 dopants in Si, Ge, GaAs and diamond by 20% on average, the pressure shifts of 16 levels in Si, Ge, GaAs and InP by 19%, and the traceless dipoles of 6 defects in Si and diamond by 26%, with every clear sign right. Most of those levels' shifts are largely the band's own. No other host was checked, and so no oxide or nitride.", "definitions": "Strain and stress are positive in tension. The conventional cell's a lies along x and its b in the plane of x and y, and tensors are listed as xx, yy, zz, yz, xz and xy. The elastic dipole is minus the formation energy's slope in the strain, with the atoms' chemical potentials fixed. The relaxation volume is that energy's slope in the pressure, where 1 Å³ is 6.24 meV/GPa. It's the crystal's change of volume at a fixed number of sites. An atom's listed neighbours are only its nearest, and may leave out bonds that are over about a tenth longer. A charged defect's values depend on where its electrons go, and have the Fermi level tied to the valence band's top unless they name the conduction band. Where a strain splits either edge, dipoles and slopes take its mean, while the series takes the highest valence state and the lowest conduction one. Under biaxial strain the crystal is a film on the named plane with a free face, and under uniaxial stress a bar along the named direction with free sides, both by linear elasticity. Slopes are for the printed orientation under each equivalent plane or direction. The series takes at each sign the one that lowers the energy most, as if the defect could turn. The values hold only for the printed form and its copies under the host's symmetry. Any form on an unlike site or along an unlike bond wasn't strained, though it can lie close in energy and have slopes of the other sign.", "notes": [], "host_crystal": {"space_group": "Ia-3", "a_b_c_Å": {"HSE06": [10.139, 10.139, 10.139], "DD-r²SCAN": [10.079, 10.079, 10.079], "r²SCAN": [10.157, 10.157, 10.157]}, "volume_per_atom_Å3": {"HSE06": 13.03, "DD-r²SCAN": 12.8, "r²SCAN": 13.1}, "bulk_modulus_GPa": {"HSE06": 171, "DD-r²SCAN": 186, "r²SCAN": 169}, "elastic_constants_in_HSE06_GPa": {"C11": 260, "C12": 127, "C44": 67}, "band_gap_eV": {"HSE06": 2.64, "DD-r²SCAN": 3.67, "r²SCAN": 1.67}, "gap_under_pressure_meV_per_GPa": {"HSE06": 37.1, "DD-r²SCAN": 35.6, "r²SCAN": 33.7}, "dipole_to_add_per_unit_charge_for_the_conduction_band_in_HSE06_eV": [6.3, 6.3, 6.3, 0.0, 0.0, 0.0]}, "states": [{"charge": 1, "net_spin_μB": 0, "structure_in_HSE06": {"point_group_within_0.1_Å": "-3", "in_words": "One Pt has 6 O at 2.03 Å, and lies on a site of In, which in the perfect crystal has 6 neighbours at a mean 2.18 Å.", "nearest_atoms_Å": ["Pt 0.00 0.00 0.00", "O -1.27 -1.31 -0.88", "O 0.88 -1.27 1.31", "O -0.88 1.27 -1.31", "O -1.31 0.88 1.27", "O 1.27 1.31 0.88", "O 1.31 -0.88 -1.27"]}, "Bader_charges_and_volumes_in_HSE06": "Pt +1.66 e and 13.1 Å³; the perfect host's In +1.97 e and 12.1 Å³; the perfect host's O -1.32 e and 13.6 Å³", "elastic_dipole_eV": {"HSE06": [-6.1, -6.1, -6.1, -0.2, -0.2, 0.2], "DD-r²SCAN": [-6.3, -6.3, -6.3, -0.1, -0.1, 0.1], "r²SCAN": [-5.3, -5.3, -5.3, 0.0, 0.0, 0.0]}, "relaxation_volume_Å3": {"HSE06": -5.7, "DD-r²SCAN": -5.4, "r²SCAN": -5.0}, "relaxation_volume_with_the_Fermi_level_at_the_conduction_band_Å3": {"HSE06": 0.2, "DD-r²SCAN": 0.3, "r²SCAN": 0.4}, "slopes_of_the_formation_energy": {"meV_per_%_of_biaxial_strain": {"(0 0 1), (0 1 0), (1 0 0)": {"HSE06": 62, "DD-r²SCAN": 63, "r²SCAN": 53}}, "meV_per_%_of_strain_under_uniaxial_stress": {"[1 1 0], [1 0 -1], [0 1 -1]": {"HSE06": 19, "DD-r²SCAN": 21, "r²SCAN": 18}, "[1 -1 0], [1 0 1], [0 1 1]": {"HSE06": 24, "DD-r²SCAN": 22, "r²SCAN": 17}}}}], "agreement_of_the_methods": "Each of the defect's volumes and slopes has 3 methods. Of the 4 that aren't close to zero, they agree on every sign, and their range is a median 14% of the largest size.", "series_in_HSE06": {"hydrostatic_pressure": {"volume_change_%": [-1.5, 0.0, 1.5], "pressure_GPa": [2.66, 0.0, -2.47], "band_gap_eV": [2.734, 2.637, 2.543], "charge_+1": {"change_in_formation_energy_meV": [-92, 0, 89], "the_same_at_the_conduction_band_meV": [5, 0, -5], "mean_distance_from_Pt_to_its_6_nearest_O_Å": [2.02, 2.027, 2.034]}}, "biaxial_strain_on_(0 0 1)_unless_another_is_named": {"strain_%": [-2.0, -1.0, 0.0, 1.0, 2.0], "stress_GPa": [-5.54, -2.7, 0.0, 2.56, 4.99], "volume_change_per_unit_strain": 1.02, "band_gap_eV": [2.72, 2.685, 2.637, 2.558, 2.467], "rise_of_the_valence_top_beyond_its_mean_slope_meV": [38, 15, 0, 13, 33], "charge_+1": {"change_in_formation_energy_meV": [-88, -47, 0, 74, 155], "the_same_at_the_conduction_band_meV": [-6, 0, 0, -5, -15], "mean_distance_from_Pt_to_its_6_nearest_O_Å": [2.017, 2.022, 2.027, 2.032, 2.036]}}, "uniaxial_stress_along_[1 1 0]_unless_another_is_named": {"strain_%": [-1.0, 0.0, 1.0], "stress_GPa": [-1.81, 0.0, 1.74], "volume_change_per_unit_strain": 0.35, "band_gap_eV": [2.654, 2.637, 2.612], "rise_of_the_valence_top_beyond_its_mean_slope_meV": [5, 0, 3], "charge_+1": {"direction": ["[1 -1 0]", null, "[1 1 0]"], "change_in_formation_energy_meV": [-17, 0, 20], "the_same_at_the_conduction_band_meV": [-1, 0, -5], "mean_distance_from_Pt_to_its_6_nearest_O_Å": [2.025, 2.027, 2.029]}}}, "run_times": ["HSE06 relaxation and search for lower states of the perfect supercell, in the DFT code (160 atoms): 33 s on one H200.", "HSE06 relaxation and search for lower states, in the DFT code (160 atoms): 34 s on one H100.", "HSE06 relaxations and searches for lower states under strain of the perfect supercell, in the DFT code (160 atoms): 53 s on one H100.", "HSE06 relaxations and searches for lower states under strain of the perfect supercell, in the DFT code, 3 runs (160 atoms): 62 to 116 s each on one H200.", "HSE06 relaxations and searches for lower states under strain, in the DFT code (160 atoms): 236 s on one H100.", "DD-r²SCAN relaxation and search for lower states of the perfect supercell, in the DFT code (160 atoms): 50 s on one H100.", "DD-r²SCAN relaxation and search for lower states, in the DFT code (160 atoms): 50 s on one H100.", "r²SCAN relaxation and search for lower states of the perfect supercell, in the DFT code (160 atoms): 91 s on 16 vCPUs (AMD EPYC).", "r²SCAN relaxation and search for lower states, in the DFT code (160 atoms): 200 s on 16 vCPUs (Intel Xeon)."]}